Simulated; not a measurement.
{"formula": "Sc4Rh3Pd", "space_group": "P4/mmm", "property": "orbital make-up of the electronic states", "method": {"name": "r²SCAN, with Löwdin's projections of the states", "program": "our DFT code", "known_error": "In our tests on 61 crystals, our DFT code and VASP agreed within 0.05 eV on a centre and 1 point on a share nine times in ten, but another choice of orbitals often changes a share by 10 to 60% of itself, and typically moves a centre by 0.1 eV, or by 0.3 for an early metal's d and 0.7 for a metal's p."}, "notes": ["Our DFT code projects the states on free atoms' orbitals, made orthogonal by Löwdin's method, and our own script averages over energy, so counts and shares are approximate.", "A shell's centre is the mean energy of the middle 80% of its filled states, over all its element's atoms, and its marks are the means around their 10% and 90% points. Its count includes its share of the bonds, so a formally empty shell has one too.", "Energies are from the Fermi level, and states are counted down to −12 eV, or −17 for Sc 3d. A shell may have gaps between its marks, so its centre is a mean and needn't be a level. Weight in a distant band can pull a mark far out, and the centre too.", "Densities of states are of both spins, and are converged to about 5%, except beside narrow peaks and in dips. Those at the Fermi level are averaged over about 0.1 eV, so beside a steep edge they take in its tail.", "The rest of the states lies in shells that aren't named, such as most elements' outer s, or in no orbital, as between the atoms. Most metals' empty p shells aren't projected on, so their neighbours' counts and shares take in part of that weight.", "The d shell of Sc is wide enough to take in part of the neighbours' states, so its weight in the filled states and at the Fermi level can be too high."], "values": {"filled_shells": {"Sc 3d": {"electrons_per_atom": 1.8, "centre_eV": -2.72, "lower_mark_eV": -4.4, "upper_mark_eV": -0.6}, "Rh 4d": {"electrons_per_atom": 8.4, "centre_eV": -2.98, "lower_mark_eV": -4.1, "upper_mark_eV": -1.8}, "Pd 4d": {"electrons_per_atom": 9.3, "centre_eV": -3.78, "lower_mark_eV": -4.7, "upper_mark_eV": -2.5}}, "states_at_the_fermi_level_per_eV_per_atom": 0.4, "mean_states_per_eV_per_atom_in_ranges_from_the_fermi_level": {"−1.5 to 0 eV": 0.38, "−0.3 to 0 eV": 0.38, "0 to 0.3 eV": 0.54, "0 to 1.5 eV": 0.91}, "shares_at_the_fermi_level_percent": {"Sc 3d": 42, "Rh 4d": 26, "Pd 4d": 7, "the rest": 26}, "states_at_the_fermi_level_per_eV_per_atom_of_its_element": {"Sc 3d": 0.34, "Rh 4d": 0.27, "Pd 4d": 0.21}}, "structure": {"cell": {"a": 3.204, "c": 13.147}, "sites": [["Sc", "2g", 0, 0, 0.1232], ["Sc", "2g", 0, 0, 0.3696], ["Rh", "1c", 0.5, 0.5, 0], ["Rh", "2h", 0.5, 0.5, 0.2483], ["Pd", "1d", 0.5, 0.5, 0.5]], "relaxed_in": "r²SCAN", "starting_structure": "a guess, made by putting other elements into another crystal's structure, and relaxing or resizing it with learned potentials"}, "ground_state": {"method": "r²SCAN", "program": "our DFT code", "energy_above_hull_meV_per_atom": 6, "magnetic_order": "none"}, "notes_on_the_results": {"notes": ["Within 1.5 eV of the Fermi level the density of states, per eV and atom and averaged over about 0.1 eV, is highest (1.43) at the upper end of that range. Within 1.5 eV of the Fermi level it is lowest (0.27) at −0.50 eV."]}, "run_times": {"this_property": ["Our DFT code, r²SCAN single point with density of states (8 atoms, 363 k-points, 2,000-point k-mesh for the density of states): 39 s on 4 vCPUs (AMD EPYC)."]}}